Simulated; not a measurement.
{"series": "The antiphase boundary on (1 1 0) in zinc-blende BAs, by free carriers", "what_changes": "the free carriers", "about": "These values are gathered from the members' own records, and the series may have further members that aren't given here. A pair of members is compared in the methods that have both. The methods disagree on it if two put it in opposite orders, each by more than any stated margin, and it's otherwise too close to tell if one is within that margin. Signs are counted likewise. A percentage is null where the mean size is within the margin. Agreement between methods doesn't show that they're right.", "quantities": [{"quantity": "the fault's energy, in mJ/m²", "methods_and_checks": [{"for": ["10×10²⁰ free electrons per cm³", "2×10²⁰ free electrons per cm³", "2×10²⁰ free holes per cm³", "10×10²⁰ free holes per cm³"], "about": "r²SCAN relaxed a member in the DFT code, with plane waves and PAW, and any other functional is a single point on that structure, scaled to its own volume but for HSE06 and TASK. The carriers have a uniform background of opposite charge in place of dopants, in the neutral crystal's lattice. The smearing weakens their binding, and a deep level can draw only on the carriers of this short cell. Boundaries of this sort haven't been checked against measurements. The effect of strain or of carriers hasn't been checked against measurements."}, {"for": ["none"], "about": "r²SCAN relaxed a member in the DFT code, with plane waves and PAW, and any other functional is a single point on that structure, scaled to its own volume but for HSE06 and TASK. Boundaries of this sort haven't been checked against measurements."}], "members": [{"member": "10×10²⁰ free electrons per cm³", "note": "In HSE06 the DFT code warned of excitonic_instability. That is a numerical caution on a cell with little or no gap, and not a finding.", "r2SCAN": 237.0, "HSE06": 251.0, "PBEsol": 211.0, "LDA": 225.0}, {"member": "2×10²⁰ free electrons per cm³", "note": "In HSE06 the DFT code warned of excitonic_instability. That is a numerical caution on a cell with little or no gap, and not a finding.", "r2SCAN": 289.0, "HSE06": 306.0, "PBEsol": 260.0, "LDA": 276.0}, {"member": "none", "r2SCAN": 314.0, "HSE06": 332.0, "PBEsol": 284.0, "LDA": 301.0}, {"member": "2×10²⁰ free holes per cm³", "note": "In HSE06 the DFT code warned of excitonic_instability. That is a numerical caution on a cell with little or no gap, and not a finding.", "r2SCAN": 311.0, "HSE06": 329.0, "PBEsol": 281.0, "LDA": 298.0}, {"member": "10×10²⁰ free holes per cm³", "note": "In HSE06 the DFT code warned of excitonic_instability. That is a numerical caution on a cell with little or no gap, and not a finding.", "r2SCAN": 306.0, "HSE06": 322.0, "PBEsol": 275.0, "LDA": 291.0}], "agreement": {"margin": 2.0, "all methods": {"on_each_member's_sign": {"agree": 5, "disagree": 0}, "on_each_pair's_order": {"agree": 10, "disagree": 0}}, "HSE06 against r2SCAN": {"on_each_member's_sign": {"agree": 5, "disagree": 0}, "on_each_pair's_order": {"agree": 10, "disagree": 0}, "mean_difference": 16.6, "mean_absolute_difference_as_percent_of_the_mean_size": 5.7, "mean_absolute_difference_in_changes_between_members_as_percent_of_their_mean_size": 5.7}, "PBEsol against r2SCAN": {"on_each_member's_sign": {"agree": 5, "disagree": 0}, "on_each_pair's_order": {"agree": 10, "disagree": 0}, "mean_difference": -29.2, "mean_absolute_difference_as_percent_of_the_mean_size": 10.0, "mean_absolute_difference_in_changes_between_members_as_percent_of_their_mean_size": 6.2}, "LDA against r2SCAN": {"on_each_member's_sign": {"agree": 5, "disagree": 0}, "on_each_pair's_order": {"agree": 10, "disagree": 0}, "mean_difference": -13.2, "mean_absolute_difference_as_percent_of_the_mean_size": 4.5, "mean_absolute_difference_in_changes_between_members_as_percent_of_their_mean_size": 3.4}}}]}